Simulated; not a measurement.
{"material": "F-43m YNiBi(110) on Pm-3m LaAlO₃(110)", "family": "junctions of semiconductors and insulators", "design": {"substrate": "LaAlO3 Pm-3m", "film": "YNiBi", "fit": 1}, "method": "One abrupt interface between two stoichiometric slabs in vacuum, at 0 K, with the film strained to the substrate. Indices are on the axes of each space group's standard setting. Each crystal was relaxed beforehand in r²SCAN+rVV10 in VASP. The learned potential PET-MAD ranked its faces and endings, and with D3 chose the arrangement, and but for magnetic metals and some other magnets set the film's thinning and inner displacements and each slab's far face, which DFT holds as they are. r²SCAN+rVV10 in our DFT code (PAW, 480 eV, dipole correction) relaxed up to 6 Å on each side of the interface, and the same atoms of each slab alone, for up to three pairs of endings. The values are those of the pair with the highest work of separation less the cost of its two cuts, which is the potential's less what the bare slabs gain in DFT. Band edges are those of the unstrained bulk crystals in HSE06, plus any spin–orbit shift from r²SCAN in VASP, lined up by the atoms' potentials in each slab's middle, and followed to the interface along any field there.", "check_against_measurements": {"summary": "The valence offsets were compared with published measurements on 103 pairs, whatever face was measured, and the conduction offsets on 40, many of them derived from measured gaps. They were 0.91 and 0.93 eV off (root mean square). Half of the valence offsets were within 0.38 eV, but 19 missed by over 1 eV, and the worst by 3.9 eV. Sorted afterwards, those with a face that is said to be made neutral by a partly filled plane, or with a warning of a field, did no better than predicting no change, and those with a gap of over 6 eV were about 1.2 eV off. The work and the dipole are unchecked. About a fifth of the library was added after this comparison: most of its magnets, ordered alloys and semimetals, every crystal of over 24 atoms, and those with Pr, Nd or a noble gas.", "properties": {"valence offset": {"bar": "missed, with a mean error in a change of 0.92 eV, against a bar of 0.35 and 1.76 for predicting no change", "least_change_taken_as_resolved": "0.95 eV"}, "conduction offset": {"bar": "missed, with a mean error in a change of 0.70 eV, against a bar of 0.35 and 1.42 for predicting no change", "least_change_taken_as_resolved": "0.95 eV"}}}, "known_limit": "Our DFT code often warns that a k-mesh, which is shifted off Γ, lacks the crystal's symmetry. For 107 bulk crystals with that warning, the HSE06 gaps were within 0.1 eV of VASP's. Its effect on the slabs is untested.", "warnings": ["Spin–orbit coupling may close or invert YNiBi's gap, which these edges don't allow for, so they may be out by a few tenths of an eV.", "Nothing tests how far the two crystals would react in time, or whether this interface could be grown. Other faces, endings or oxygen contents can give very different values."], "caution": "Some of these results are doubtful; see the notes after them.", "substrate": {"formula": "LaAlO3", "space_group": "Pm-3m", "lattice_lengths_A": [3.775, 3.775, 3.775], "face": "(110)", "cells_in_the_ending": 1, "outer_planes_before_relaxing": "O, LaAlO at 1.3 Å, O₂ at 2.7 Å (the cut goes through a plane of O₂, and leaves it partly filled, with O)", "on_the_relaxed_bare_face": "each element's outermost atom lies at a depth of 0.0 Å for O, 0.9 Å for Al and 1.0 Å for La", "hse06_gap_eV": 4.87, "r2scan_rvv10_gap_without_spin_orbit_coupling_eV": 4.0, "spin_orbit_coupling_included": true, "bare_ionisation_energy_eV": 7.64, "bare_electron_affinity_eV": 2.77}, "film": {"formula": "YNiBi", "space_group": "F-43m", "lattice_lengths_A": [6.427, 6.427, 6.427], "face": "(110)", "cells_in_the_ending": 1, "outer_planes_before_relaxing": "YNiBi, YNiBi at 2.3 Å", "on_the_relaxed_bare_face": "each element's outermost atom lies at a depth of 0.0 Å for Bi, 0.2 Å for Y and 0.4 Å for Ni", "note": "The lattice lengths are the unstrained crystal's, and the bare levels the strained film's.", "hse06_gap_eV": 0.22, "r2scan_rvv10_gap_without_spin_orbit_coupling_eV": 0.3, "spin_orbit_coupling_included": true, "bare_ionisation_energy_eV": 3.7, "bare_electron_affinity_eV": 3.48}, "fit": "2 cells of YNiBi(110) on 3 of LaAlO₃(110), with [001] along [1-11], in 60.5 Å² and 165 atoms; the film is strained by +1.7% and +1.7% in the plane and −1.1% along its normal", "values": {"valence_offset_eV": 4.04, "conduction_offset_eV": -0.61, "work_of_separation_J_per_m2": 1.64, "shortest_distance_across_A": 2.03, "interface_dipole_eV": 0.11, "alignment": "straddling (type I), with the lower conduction edge in YNiBi and the higher valence edge in YNiBi"}, "standard_errors": {}, "definitions": {"valence_offset_eV": "The film's valence edge less the substrate's.", "conduction_offset_eV": "The film's conduction edge less the substrate's.", "work_of_separation_J_per_m2": "The energy to part the interface into two relaxed slabs, with the film still strained.", "shortest_distance_across_A": "The shortest distance between an atom of the substrate and one of the film.", "interface_dipole_eV": "How far joining raises the film's levels against the substrate's, from where a common vacuum level puts them."}, "search": ["the learned potential PET-MAD, with D3's dispersion, relaxed 32 placings, and has a work of separation of 1.74 J/m² for this one", "LaAlO₃ ends, before relaxing and in one cell of its face, in O, LaAlO at 1.3 Å, O₂ at 2.7 Å (the cut goes through a plane of O₂, and leaves it partly filled, with O)", "YNiBi ends, before relaxing and in one cell of its face, in YNiBi, YNiBi at 2.3 Å"], "other_endings": [], "bonding": "shortest distance across 2.03 Å (Ni–O, the film's atom first); contacts within 1.17 times their covalent radii and 0.7 Å of both atoms' shortest: Ni–O 3.3 per nm² at 2.03–2.06 Å, Y–O 6.6 per nm² at 2.17–2.52 Å, Bi–Al 1.7 per nm² at 2.92 Å, Bi–La 5.0 per nm² at 3.42–3.60 Å", "structure": {"cell_A": [[3.775, 5.338, 0.0], [-7.55, 5.338, 0.0], [0.0, 0.0, 53.76]], "symbols": "O La Al O O O La Al O O O La Al O O O La Al O O O La Al O O O La Al O O O La Al O O O La Al O O O La Al O O O La Al O O O La Al O O O La Al O O O La Al O O O La Al O O O La Al O O O La Al O O O La Al O O O La Al O O O La Al O O O La Al O O O La Al O O Y Ni Bi Y Ni Bi Y Ni Bi Y Ni Bi Y Ni Bi Y Ni Bi Y Ni Bi Y Ni Bi Y Ni Bi Y Ni Bi Y Ni Bi Y Ni Bi Y Ni Bi Y Ni Bi Y Ni Bi Y Ni Bi Y Ni Bi Y Ni Bi Y Ni Bi Y Ni Bi", "substrate_atoms": 105, "positions_from_the_learned_potential_A": [[-5.66, 4.32, 6.77], [-3.77, 10.61, 7.73], [-1.89, 8.16, 7.84], [-3.77, 7.87, 7.67], [-1.89, 6.62, 8.98], [-1.89, 9.23, 9.29], [-3.78, 7.99, 10.48], [-5.66, 5.34, 10.45], [0.0, 0.02, 10.45], [-5.66, 4.06, 11.86], [-1.89, 6.72, 11.75], [-3.77, 5.34, 13.13], [-1.89, 8.01, 13.13], [-3.77, 8.01, 13.13], [-1.89, 6.67, 14.46], [-5.66, 4.0, 14.46], [-3.77, 8.01, 15.8], [-1.89, 5.34, 15.8], [-3.77, 5.34, 15.8], [-1.89, 9.34, 17.13], [-1.89, 6.67, 17.13], [-3.77, 5.34, 18.47], [-1.89, 8.01, 18.47], [-3.77, 8.01, 18.47], [-1.88, 6.65, 19.8], [-1.9, 9.34, 19.81], [-3.74, 7.98, 21.11], [-1.92, 5.34, 21.18], [-3.79, 5.29, 21.14], [-1.99, 9.31, 22.46], [-1.96, 6.72, 22.41], [-3.82, 5.27, 24.04], [-1.89, 7.91, 23.85], [-3.89, 7.9, 24.06], [-2.03, 9.26, 25.05], [1.89, 4.32, 6.77], [0.0, 5.28, 7.73], [1.89, 2.82, 7.84], [0.0, 2.53, 7.67], [-5.66, 6.62, 8.98], [1.89, 3.9, 9.29], [-0.0, 2.65, 10.48], [1.89, 5.34, 10.45], [0.0, 5.36, 10.45], [1.89, 4.06, 11.86], [-5.66, 6.72, 11.75], [0.0, 0.0, 13.13], [1.89, 2.67, 13.13], [0.0, 2.67, 13.13], [-5.66, 6.67, 14.46], [1.89, 4.0, 14.46], [0.0, 2.67, 15.8], [-5.66, 5.34, 15.8], [0.0, 0.0, 15.8], [1.89, 4.0, 17.13], [-5.66, 6.67, 17.13], [0.0, 0.0, 18.47], [-5.66, 8.01, 18.47], [0.0, 2.67, 18.47], [-5.65, 6.7, 19.86], [1.87, 4.02, 19.79], [0.01, 2.68, 21.07], [-5.64, 5.33, 21.15], [0.02, 0.06, 21.11], [1.98, 3.98, 22.4], [-5.62, 6.63, 22.61], [-7.49, 5.38, 23.65], [1.88, 2.78, 23.76], [0.04, 2.73, 23.75], [2.06, 4.43, 25.05], [-1.89, 4.32, 6.77], [-3.77, 5.28, 7.73], [-1.89, 2.82, 7.84], [0.0, 7.87, 7.67], [1.89, 6.62, 8.98], [-1.89, 3.9, 9.29], [-0.0, 7.99, 10.48], [-1.89, 5.34, 10.45], [-3.77, 5.36, 10.45], [-1.89, 4.06, 11.86], [-1.89, 1.38, 11.75], [0.0, 5.34, 13.13], [-1.89, 2.67, 13.13], [-3.77, 2.67, 13.13], [-1.89, 1.33, 14.46], [-1.89, 4.0, 14.46], [-0.0, 8.01, 15.8], [1.89, 5.34, 15.8], [0.0, 5.34, 15.8], [-1.89, 4.0, 17.13], [-1.89, 1.33, 17.13], [0.0, 5.34, 18.47], [-1.89, 2.67, 18.47], [-0.0, 8.01, 18.47], [-1.9, 1.35, 19.82], [-1.86, 3.97, 19.88], [-0.06, 8.02, 21.13], [1.9, 5.34, 21.1], [0.0, 5.33, 21.21], [-1.89, 4.1, 22.67], [1.93, 6.64, 22.52], [0.03, 5.33, 23.71], [-1.88, 2.63, 23.78], [0.02, 7.98, 23.67], [-1.79, 6.42, 24.98], [-0.34, 2.41, 46.82], [-5.04, 7.78, 46.67], [1.5, 5.01, 46.99], [-4.13, 9.06, 44.64], [-1.31, 1.04, 44.65], [-6.04, 6.37, 44.62], [-0.36, 2.39, 42.36], [-5.09, 7.71, 42.36], [1.52, 5.04, 42.36], [-4.14, 9.06, 40.11], [-1.31, 1.04, 40.11], [-6.03, 6.38, 40.11], [-0.36, 2.39, 37.86], [-5.09, 7.71, 37.87], [1.52, 5.04, 37.86], [-4.14, 9.06, 35.62], [-1.31, 1.04, 35.62], [-6.03, 6.38, 35.62], [-0.36, 2.39, 33.37], [-5.09, 7.71, 33.37], [1.52, 5.04, 33.37], [-4.15, 9.1, 31.13], [-1.32, 1.03, 31.1], [-6.02, 6.41, 31.12], [-0.39, 2.26, 28.79], [-5.08, 7.79, 28.85], [1.5, 4.96, 28.79], [-3.93, 8.79, 26.33], [2.01, 6.18, 26.08], [-5.96, 6.37, 26.72], [-4.12, 5.08, 46.82], [-1.26, 5.11, 46.67], [-2.27, 7.68, 46.99], [-0.36, 6.39, 44.64], [-5.08, 3.71, 44.65], [-2.26, 3.7, 44.62], [-4.14, 5.06, 42.36], [-1.31, 5.05, 42.36], [-2.25, 7.71, 42.36], [-0.36, 6.39, 40.11], [-5.09, 3.71, 40.11], [-2.25, 3.71, 40.11], [-4.14, 5.06, 37.86], [-1.31, 5.05, 37.87], [-2.25, 7.71, 37.86], [-0.36, 6.39, 35.62], [-5.09, 3.71, 35.62], [-2.25, 3.71, 35.62], [-4.14, 5.06, 33.37], [-1.31, 5.05, 33.37], [-2.25, 7.71, 33.37], [-0.35, 6.36, 31.1], [-5.08, 3.71, 31.16], [-2.24, 3.67, 31.14], [-4.05, 5.1, 28.96], [-1.25, 4.91, 28.91], [-2.29, 7.83, 28.93], [-0.6, 6.52, 26.78], [-4.89, 3.88, 26.8], [-2.24, 3.52, 26.59]], "relaxed_positions_A": [[-5.66, 4.32, 6.77], [-3.77, 10.61, 7.73], [-1.89, 8.16, 7.84], [-3.77, 7.87, 7.67], [-1.89, 6.62, 8.98], [-1.89, 9.23, 9.29], [-3.78, 7.99, 10.48], [-5.66, 5.34, 10.45], [0.0, 0.02, 10.45], [-5.66, 4.06, 11.86], [-1.89, 6.72, 11.75], [-3.77, 5.34, 13.13], [-1.89, 8.01, 13.13], [-3.77, 8.01, 13.13], [-1.89, 6.67, 14.46], [-5.66, 4.0, 14.46], [-3.77, 8.01, 15.8], [-1.89, 5.34, 15.8], [-3.77, 5.34, 15.8], [-1.89, 9.34, 17.13], [-1.89, 6.67, 17.13], [-3.77, 5.34, 18.47], [-1.89, 8.01, 18.47], [-3.77, 8.01, 18.47], [-1.88, 6.65, 19.78], [-1.9, 9.35, 19.78], [-3.75, 7.96, 21.15], [-1.91, 5.34, 21.17], [-3.79, 5.29, 21.12], [-1.99, 9.3, 22.44], [-1.96, 6.72, 22.41], [-3.82, 5.29, 24.08], [-1.89, 7.93, 23.85], [-3.88, 7.9, 24.03], [-2.04, 9.31, 25.02], [1.89, 4.32, 6.77], [0.0, 5.28, 7.73], [1.89, 2.82, 7.84], [0.0, 2.53, 7.67], [-5.66, 6.62, 8.98], [1.89, 3.9, 9.29], [-0.0, 2.65, 10.48], [1.89, 5.34, 10.45], [0.0, 5.36, 10.45], [1.89, 4.06, 11.86], [-5.66, 6.72, 11.75], [0.0, 0.0, 13.13], [1.89, 2.67, 13.13], [0.0, 2.67, 13.13], [-5.66, 6.67, 14.46], [1.89, 4.0, 14.46], [0.0, 2.67, 15.8], [-5.66, 5.34, 15.8], [0.0, 0.0, 15.8], [1.89, 4.0, 17.13], [-5.66, 6.67, 17.13], [0.0, 0.0, 18.47], [-5.66, 8.01, 18.47], [0.0, 2.67, 18.47], [-5.65, 6.7, 19.84], [1.87, 4.03, 19.77], [0.01, 2.68, 21.1], [-5.65, 5.32, 21.15], [0.01, 0.06, 21.09], [1.97, 3.96, 22.39], [-5.63, 6.64, 22.58], [-7.48, 5.39, 23.68], [1.88, 2.79, 23.79], [0.03, 2.72, 23.75], [2.03, 4.43, 25.02], [-1.89, 4.32, 6.77], [-3.77, 5.28, 7.73], [-1.89, 2.82, 7.84], [0.0, 7.87, 7.67], [1.89, 6.62, 8.98], [-1.89, 3.9, 9.29], [-0.0, 7.99, 10.48], [-1.89, 5.34, 10.45], [-3.77, 5.36, 10.45], [-1.89, 4.06, 11.86], [-1.89, 1.38, 11.75], [0.0, 5.34, 13.13], [-1.89, 2.67, 13.13], [-3.77, 2.67, 13.13], [-1.89, 1.33, 14.46], [-1.89, 4.0, 14.46], [0.0, 8.01, 15.8], [1.89, 5.34, 15.8], [0.0, 5.34, 15.8], [-1.89, 4.0, 17.13], [-1.89, 1.33, 17.13], [0.0, 5.34, 18.47], [-1.89, 2.67, 18.47], [0.0, 8.01, 18.47], [-1.9, 1.35, 19.81], [-1.86, 3.98, 19.85], [-0.04, 8.03, 21.17], [1.9, 5.34, 21.11], [0.01, 5.34, 21.19], [-1.88, 4.07, 22.61], [1.93, 6.64, 22.52], [0.03, 5.32, 23.73], [-1.88, 2.63, 23.79], [0.02, 7.99, 23.68], [-1.78, 6.45, 24.98], [-0.36, 2.42, 46.81], [-5.05, 7.78, 46.66], [1.49, 5.02, 46.98], [-4.14, 9.07, 44.63], [-1.32, 1.05, 44.64], [-6.05, 6.38, 44.61], [-0.37, 2.39, 42.35], [-5.1, 7.72, 42.35], [1.51, 5.05, 42.35], [-4.15, 9.07, 40.1], [-1.32, 1.05, 40.11], [-6.04, 6.38, 40.1], [-0.37, 2.39, 37.85], [-5.1, 7.72, 37.86], [1.51, 5.05, 37.85], [-4.15, 9.07, 35.61], [-1.32, 1.05, 35.61], [-6.04, 6.38, 35.61], [-0.37, 2.39, 33.36], [-5.1, 7.72, 33.36], [1.51, 5.05, 33.36], [-4.17, 9.1, 31.13], [-1.32, 1.05, 31.09], [-6.03, 6.4, 31.11], [-0.39, 2.32, 28.83], [-5.07, 7.76, 28.87], [1.53, 4.99, 28.76], [-3.94, 8.82, 26.36], [2.06, 6.17, 26.11], [-6.03, 6.42, 26.68], [-4.13, 5.09, 46.81], [-1.27, 5.12, 46.66], [-2.28, 7.69, 46.98], [-0.37, 6.4, 44.63], [-5.1, 3.72, 44.64], [-2.27, 3.71, 44.61], [-4.15, 5.06, 42.35], [-1.32, 5.05, 42.35], [-2.26, 7.72, 42.35], [-0.37, 6.4, 40.1], [-5.1, 3.72, 40.11], [-2.26, 3.71, 40.1], [-4.15, 5.06, 37.85], [-1.32, 5.05, 37.86], [-2.26, 7.72, 37.85], [-0.37, 6.4, 35.61], [-5.1, 3.72, 35.61], [-2.26, 3.71, 35.61], [-4.15, 5.06, 33.36], [-1.32, 5.05, 33.36], [-2.26, 7.72, 33.36], [-0.36, 6.37, 31.09], [-5.09, 3.73, 31.14], [-2.26, 3.68, 31.12], [-4.06, 5.11, 28.92], [-1.28, 4.99, 28.92], [-2.29, 7.84, 28.94], [-0.57, 6.54, 26.79], [-4.92, 3.85, 26.83], [-2.2, 3.56, 26.54]], "largest_force_eV_per_A": 0.016}, "notes_on_the_results": {"warnings": ["LaAlO₃'s bare levels, and so the dipole, are those of its partly filled plane, and may be far from a real surface's. So may the line-up, where the crystals hardly bond.", "The joined cell has rearranged, moving an atom of O in LaAlO₃ by 2.5 Å, and another search could end elsewhere.", "Alone, the slab of LaAlO₃ has rearranged, moving an atom of O by 2.4 Å, much as in the joined cell. Its bare levels are that slab's, and the work is measured against it."]}, "run_times": ["structure search with the learned potential PET-MAD and D3 (165 atoms): 441 s on 16 vCPUs (AMD EPYC).", "r²SCAN+rVV10 potentials and edges of a bulk crystal in our DFT code, 2 runs (3 to 5 atoms): 4 to 10 s each on 16 vCPUs (AMD EPYC).", "HSE06 band edges of a bulk crystal in our DFT code, 2 runs (3 to 5 atoms): 5 to 12 s each on 16 vCPUs (AMD EPYC).", "r²SCAN+rVV10 relaxation of a slab in our DFT code, 3 runs (60 to 165 atoms): 87 to 1,099 s each on 16 vCPUs (AMD EPYC).", "r²SCAN+rVV10 single point of a slab in our DFT code, 3 runs (60 to 165 atoms): 61 to 494 s each on 16 vCPUs (AMD EPYC, Intel Xeon)."]}